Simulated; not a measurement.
{"material": "P-4m2 AlGaAs₂(001) [zincblende (100)] on Pmc2₁ InGaN₂(100) [wurtzite (11-20)]", "family": "junctions of semiconductors and insulators", "design": {"substrate": "InGaN2", "film": "AlGaAs2", "fit": 1}, "method": "One abrupt interface between two stoichiometric slabs in vacuum, at 0 K, with the film strained to the substrate. Indices are on the axes of each space group's standard setting. Each crystal was relaxed beforehand in r²SCAN+rVV10 in VASP. The learned potential PET-MAD ranked its faces and endings, and with D3 chose the arrangement, and but for magnetic metals and some other magnets set the film's thinning and inner displacements and each slab's far face, which DFT holds as they are. r²SCAN+rVV10 in our DFT code (PAW, 480 eV, dipole correction) relaxed up to 6 Å on each side of the interface, and the same atoms of each slab alone, for up to three pairs of endings. The values are those of the pair with the highest work of separation less the cost of its two cuts, which is the potential's less what the bare slabs gain in DFT. A further search with PET-MAD and D3 then tried AlGaAs₂(001) with endings that keep alternate atoms of a plane, as on a chessboard. Its best pair of endings was relaxed in the same way, with its next if that was within 0.5 J/m², unless the potential put them over 1.5 J/m² behind the first search's best. They're ranked against single points of the first search's leading pair on that build, whose relaxed bare substrate they use where they share it. In that ranking the cuts' costs are from the bare slabs' DFT energies, with the potential's allowance for one face of a slab having relaxed more than the other. Any lead of under 0.4 J/m² then counts as a tie, as does one against a further pair that rests on the cost of a slab whose two faces are unlike. Band edges are those of the unstrained bulk crystals in HSE06, plus any spin–orbit shift, lined up by the atoms' potentials in each slab's middle, and followed to the interface along any field there. The spin–orbit shifts of InGaN₂ and AlGaAs₂ are from r²SCAN in VASP.", "check_against_measurements": {"summary": "The valence offsets were compared with published measurements on 103 pairs, whatever face was measured, and the conduction offsets on 40, many of them derived from measured gaps. They were 0.91 and 0.93 eV off (root mean square). Half of the valence offsets were within 0.38 eV, but 19 missed by over 1 eV, and the worst by 3.9 eV. Sorted afterwards, those with a face that is said to be made neutral by a partly filled plane, or with a warning of a field, did no better than predicting no change, and those with a gap of over 6 eV were about 1.2 eV off. The work and the dipole are unchecked. About a fifth of the library was added after this comparison: most of its magnets, ordered alloys and semimetals, every crystal of over 24 atoms, and those with Pr, Nd or a noble gas.", "properties": {"valence offset": {"bar": "missed, with a mean error in a change of 0.92 eV, against a bar of 0.35 and 1.76 for predicting no change", "least_change_taken_as_resolved": "0.95 eV"}, "conduction offset": {"bar": "missed, with a mean error in a change of 0.70 eV, against a bar of 0.35 and 1.42 for predicting no change", "least_change_taken_as_resolved": "0.95 eV"}}}, "warnings": ["Under this face, InGaN₂'s ordered cell has planes with unlike shares of In and Ga, where a random alloy's are alike. So its bare levels and the values belong to this ordering and ending, and needn't be the alloy's.", "Under this face, AlGaAs₂'s ordered cell has planes with unlike shares of Ga and Al, where a random alloy's are alike. So its bare levels and the values belong to this ordering and ending, and needn't be the alloy's.", "InGaN₂ is a small ordered cell, which stands for a crystal whose mixed atoms are usually disordered. Its gap and band edges may differ from a random one's by a few tenths of an eV.", "AlGaAs₂ is a small ordered cell, which stands for a crystal whose mixed atoms are usually disordered. Its gap and band edges may differ from a random one's by a few tenths of an eV.", "Nothing tests how far the two crystals would react in time, or whether this interface could be grown. Other faces, endings or oxygen contents can give very different values."], "caution": "Some of these results are doubtful; see the notes after them.", "substrate": {"formula": "InGaN2", "space_group": "Pmc2_1", "lattice_lengths_A": [3.341, 5.848, 5.45], "face": "(100)", "cells_in_the_ending": 1, "outer_planes_before_relaxing": "In₂N₂, Ga₂N₂ at 1.7 Å", "on_the_relaxed_bare_face": "each element's outermost atom lies at a depth of 0.0 Å for N, 0.1 Å for In and 1.6 Å for Ga", "hse06_gap_eV": 1.59, "r2scan_rvv10_gap_without_spin_orbit_coupling_eV": 0.84, "spin_orbit_coupling_included": true, "bare_ionisation_energy_eV": 5.52, "bare_electron_affinity_eV": 3.92}, "film": {"formula": "AlGaAs2", "space_group": "P-4m2", "lattice_lengths_A": [3.996, 3.996, 5.672], "face": "(001)", "cells_in_the_ending": 2, "outer_planes_before_relaxing": "Al, As₂ at 1.4 Å, Ga₂ at 2.8 Å", "on_the_relaxed_bare_face": "each element's outermost atom lies at a depth of 0.0 Å for Al, 0.0 Å for As and 1.5 Å for Ga", "note": "The lattice lengths are the unstrained crystal's, and the bare levels the strained film's.", "hse06_gap_eV": 1.75, "r2scan_rvv10_gap_without_spin_orbit_coupling_eV": 1.46, "spin_orbit_coupling_included": true, "bare_ionisation_energy_eV": 5.23, "bare_electron_affinity_eV": 3.49}, "fit": "2 cells of AlGaAs₂(001) on 1 of InGaN₂(100), in 31.9 Å² and 88 atoms; the film is strained by +3.5% and −3.6% in the plane and +0.2% along its normal", "values": {"valence_offset_eV": 0.48, "conduction_offset_eV": 0.63, "work_of_separation_J_per_m2": 2.15, "shortest_distance_across_A": 1.84, "interface_dipole_eV": null, "alignment": "staggered (type II), with the lower conduction edge in InGaN₂ and the higher valence edge in AlGaAs₂"}, "standard_errors": {"work_of_separation_J_per_m2": 0.19, "valence_offset_eV": 0.36, "conduction_offset_eV": 0.36, "interface_dipole_eV": null, "shortest_distance_across_A": 0.03}, "definitions": {"valence_offset_eV": "The film's valence edge less the substrate's.", "conduction_offset_eV": "The film's conduction edge less the substrate's.", "work_of_separation_J_per_m2": "The energy to part the interface into two relaxed slabs, with the film still strained.", "shortest_distance_across_A": "The shortest distance between an atom of the substrate and one of the film.", "interface_dipole_eV": "How far joining raises the film's levels against the substrate's, from where a common vacuum level puts them.", "standard_errors": "Rough allowances for tied endings, a field in a slab, charge in r²SCAN's bands or a semimetal's gap on the k-mesh. They aren't statistical, and leave out the method's own error."}, "search": ["the learned potential PET-MAD, with D3's dispersion, relaxed 32 placings of 2 pairs of endings in its first search and 48 more in its further one, and has a work of separation of 2.07 J/m² for the reported placing", "InGaN₂ ends, before relaxing and in one cell of its face, in In₂N₂, Ga₂N₂ at 1.7 Å", "AlGaAs₂(001) is made neutral by a partly filled outer plane, and ends, before relaxing and in 2 cells of its face, in Al, As₂ at 1.4 Å, Ga₂ at 2.8 Å", "InGaN₂'s indices are on its ordered cell's axes, and its (100) is the (11-20) face of its parent wurtzite", "AlGaAs₂'s indices are on its ordered cell's axes, and its (001) is the (100) face of its parent zincblende"], "other_endings": null, "bonding": "shortest distance across 1.84 Å (Al–N, the film's atom first); contacts within 1.17 times their covalent radii and 0.7 Å of both atoms' shortest: Al–N 3.1 per nm² at 1.84 Å, As–In 6.3 per nm² at 2.65–2.74 Å", "structure": {"cell_A": [[5.45, 0.0, 0.0], [0.0, 5.848, 0.0], [0.0, 0.0, 57.6]], "symbols": "Ga Ga N N In In N N Ga Ga N N In In N N Ga Ga N N In In N N Ga Ga N N In In N N Ga Ga N N In In N N Ga Ga N N In In N N Ga Ga N N In In N N Al As As Ga Ga As As Al Al As As Ga Ga As As Al Al As As Ga Ga As As Al Al As As Ga Ga As As Al", "substrate_atoms": 56, "positions_from_the_learned_potential_A": [[2.82, 3.64, 7.03], [0.09, 2.21, 7.03], [4.62, 3.78, 6.7], [1.89, 2.07, 6.71], [5.43, 4.88, 8.34], [2.7, 0.97, 8.34], [2.15, 4.76, 8.45], [4.87, 1.09, 8.45], [2.74, 3.85, 10.12], [0.01, 2.0, 10.12], [4.68, 3.78, 10.07], [1.96, 2.07, 10.07], [0.0, 4.84, 11.76], [2.73, 1.01, 11.76], [2.17, 4.77, 11.76], [4.9, 1.08, 11.76], [2.73, 3.86, 13.43], [0.01, 1.99, 13.43], [4.68, 3.76, 13.43], [1.95, 2.09, 13.43], [0.0, 4.84, 15.1], [2.73, 1.01, 15.1], [2.17, 4.77, 15.1], [4.9, 1.08, 15.1], [2.73, 3.86, 16.77], [0.01, 1.99, 16.77], [4.68, 3.76, 16.77], [1.95, 2.09, 16.77], [0.0, 4.84, 18.44], [2.73, 1.01, 18.44], [2.17, 4.77, 18.44], [4.9, 1.08, 18.44], [2.73, 3.86, 20.11], [0.01, 1.99, 20.11], [4.68, 3.76, 20.11], [1.95, 2.09, 20.11], [0.0, 4.84, 21.78], [2.73, 1.01, 21.78], [2.17, 4.77, 21.78], [4.9, 1.08, 21.78], [2.73, 3.86, 23.45], [0.01, 1.99, 23.45], [4.68, 3.76, 23.45], [1.95, 2.09, 23.45], [5.43, 4.84, 25.14], [2.72, 0.99, 25.11], [2.16, 4.75, 25.14], [4.89, 1.07, 25.06], [2.73, 3.79, 26.76], [5.41, 1.96, 26.75], [4.67, 3.76, 26.84], [1.92, 2.03, 26.81], [5.44, 4.89, 28.5], [2.73, 0.9, 28.43], [2.15, 4.61, 28.5], [4.79, 1.01, 28.24], [0.53, 0.31, 50.86], [2.13, 4.5, 50.9], [4.4, 1.99, 50.9], [0.54, 3.24, 49.41], [3.26, 0.32, 49.39], [4.64, 4.71, 47.93], [1.89, 1.78, 47.93], [0.54, 0.32, 46.53], [3.27, 3.25, 46.53], [1.9, 4.71, 45.11], [4.63, 1.79, 45.11], [0.54, 3.24, 43.69], [3.27, 0.32, 43.69], [4.63, 4.71, 42.26], [1.91, 1.78, 42.26], [0.54, 0.32, 40.84], [3.27, 3.25, 40.84], [1.9, 4.71, 39.43], [4.63, 1.79, 39.43], [0.54, 3.24, 38.0], [3.27, 0.32, 38.0], [4.63, 4.71, 36.58], [1.91, 1.78, 36.58], [0.57, 0.29, 35.17], [3.25, 3.27, 35.17], [1.94, 4.73, 33.71], [4.63, 1.78, 33.82], [0.47, 3.24, 32.39], [3.25, 0.49, 32.29], [4.61, 4.71, 31.0], [1.65, 1.66, 30.83], [2.72, 3.68, 29.98]], "relaxed_positions_A": [[2.82, 3.64, 7.03], [0.09, 2.21, 7.03], [4.62, 3.78, 6.7], [1.89, 2.07, 6.71], [5.43, 4.88, 8.34], [2.7, 0.97, 8.34], [2.15, 4.76, 8.45], [4.87, 1.09, 8.45], [2.74, 3.85, 10.12], [0.01, 2.0, 10.12], [4.68, 3.78, 10.07], [1.96, 2.07, 10.07], [0.0, 4.84, 11.76], [2.73, 1.01, 11.76], [2.17, 4.77, 11.76], [4.9, 1.08, 11.76], [2.73, 3.86, 13.43], [0.01, 1.99, 13.43], [4.68, 3.76, 13.43], [1.95, 2.09, 13.43], [0.0, 4.84, 15.1], [2.73, 1.01, 15.1], [2.17, 4.77, 15.1], [4.9, 1.08, 15.1], [2.73, 3.86, 16.77], [0.01, 1.99, 16.77], [4.68, 3.76, 16.77], [1.95, 2.09, 16.77], [0.0, 4.84, 18.44], [2.73, 1.01, 18.44], [2.17, 4.77, 18.44], [4.9, 1.08, 18.44], [2.73, 3.86, 20.11], [0.01, 1.99, 20.11], [4.68, 3.76, 20.11], [1.95, 2.09, 20.11], [0.0, 4.84, 21.78], [2.73, 1.01, 21.78], [2.17, 4.77, 21.78], [4.9, 1.08, 21.78], [2.73, 3.86, 23.45], [0.01, 1.99, 23.45], [4.68, 3.76, 23.45], [1.95, 2.09, 23.45], [5.43, 4.83, 25.14], [2.72, 0.99, 25.11], [2.16, 4.75, 25.14], [4.88, 1.07, 25.06], [2.72, 3.79, 26.76], [5.41, 1.96, 26.75], [4.67, 3.75, 26.84], [1.91, 2.03, 26.81], [5.44, 4.89, 28.5], [2.73, 0.89, 28.43], [2.15, 4.62, 28.49], [4.79, 1.01, 28.25], [0.54, 0.31, 50.88], [2.13, 4.5, 50.92], [4.41, 1.99, 50.92], [0.55, 3.24, 49.43], [3.27, 0.32, 49.41], [4.65, 4.71, 47.96], [1.9, 1.78, 47.95], [0.55, 0.32, 46.55], [3.28, 3.25, 46.55], [1.91, 4.71, 45.13], [4.64, 1.79, 45.13], [0.55, 3.25, 43.71], [3.28, 0.32, 43.71], [4.64, 4.71, 42.29], [1.91, 1.78, 42.29], [0.55, 0.32, 40.87], [3.28, 3.25, 40.87], [1.91, 4.71, 39.45], [4.64, 1.79, 39.45], [0.55, 3.25, 38.03], [3.28, 0.32, 38.03], [4.64, 4.71, 36.6], [1.91, 1.78, 36.6], [0.58, 0.29, 35.19], [3.26, 3.28, 35.18], [1.95, 4.74, 33.71], [4.64, 1.77, 33.84], [0.48, 3.23, 32.4], [3.26, 0.49, 32.28], [4.61, 4.7, 31.01], [1.66, 1.67, 30.83], [2.71, 3.69, 29.97]], "largest_force_eV_per_A": 0.022}, "notes_on_the_results": {"warnings": ["AlGaAs₂'s bare levels, and so the dipole, are those of its partly filled plane, and may be far from a real surface's. So may the line-up, where the crystals hardly bond.", "Alone, the slab of AlGaAs₂ has rearranged, moving an atom of Al by 1.3 Å. Its bare levels are that slab's, and the work is measured against it.", "Another arrangement ties with the reported one, so its values could have come first.", "A pair of endings that didn't go on to DFT is about as low in the potential, and the standard errors don't allow for it.", "The comparison with measurements was made on an earlier build than this pair's runs, and wasn't repeated on theirs."], "why_null": "Values of other_endings and interface_dipole_eV that aren't known to be sound are left out."}, "run_times": ["structure search with the learned potential PET-MAD and D3 (88 atoms): 174 s on 16 vCPUs (Intel Xeon).", "r²SCAN+rVV10 potentials and edges of a bulk crystal in our DFT code, 2 runs (4 to 8 atoms): 4 to 7 s each on 16 vCPUs (AMD EPYC, Intel Xeon).", "HSE06 band edges of a bulk crystal in our DFT code, 2 runs (4 to 8 atoms): 9 to 22 s each on 16 vCPUs (AMD EPYC).", "r²SCAN+rVV10 relaxation of a slab in our DFT code, 5 runs (32 to 88 atoms): 33 to 244 s each on 16 vCPUs (AMD EPYC, Intel Xeon).", "r²SCAN+rVV10 single point of a slab in our DFT code, 5 runs (32 to 88 atoms): 22 to 106 s each on 16 vCPUs (AMD EPYC, Intel Xeon).", "structure search with the learned potential PET-MAD and D3 (88 atoms): 262 s on 16 vCPUs (AMD EPYC).", "r²SCAN+rVV10 single point of a slab in our DFT code, 3 runs (88 atoms): 187 to 315 s each on 16 vCPUs (Intel Xeon).", "r²SCAN+rVV10 single point of a slab in our DFT code, 5 runs (32 to 56 atoms): 25 to 36 s each on 8 vCPUs (AMD EPYC).", "potentials and band edges of a bulk crystal in our DFT code, in r²SCAN+rVV10, 2 runs (4 to 8 atoms): 7 to 11 s each on 16 vCPUs (AMD EPYC, Intel Xeon).", "r²SCAN+rVV10 relaxation of a slab in our DFT code, 3 runs (56 to 88 atoms): 92 to 326 s each on 16 vCPUs (Intel Xeon).", "r²SCAN+rVV10 relaxation of a slab in our DFT code, 2 runs (32 atoms): 66 to 130 s each on 8 vCPUs (AMD EPYC, Intel Xeon).", "energies of bare slabs, with their faces cut and relaxed, in the learned potential PET-MAD with D3, 2 runs (32 to 56 atoms): 29 to 38 s each on 4 vCPUs (AMD EPYC).", "HSE06 band edges of InGaN₂, at listed points and over the zone, in our DFT code (8 atoms): 9 s on 16 vCPUs (AMD EPYC).", "HSE06 band edges of AlGaAs₂, at listed points and over the zone, in our DFT code (4 atoms): 11 s on 16 vCPUs (AMD EPYC)."]}